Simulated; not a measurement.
{"title": "Ordered monolayers of R–SO₃H (R = dodecyl) on bare Cu₂O(111)", "method": "Plane-wave PAW DFT in VASP 6.6.1, at 0 K with no vibrations. rev-vdW-DF2 relaxed the structures, and r²SCAN+rVV10, optB88-vdW and BEEF-vdW are single points on those. The three vdW-DFs use VASP's recommended PAW datasets at 500 eV, and r²SCAN+rVV10 harder ones at 600 eV. The single points have real-space projectors, a dipole correction and on a metal a finer mesh of k-points than the relaxations. Smearing is Gaussian, of 0.15 eV on a metal and otherwise 0.03, and energies are extrapolated to none. At each density, rigid molecules with extended chains were packed from random starts, the learned potential PET-MAD-S with D3 relaxed and varied the best of those, and DFT relaxed the lowest few. The free molecule is the lowest of up to four conformers, with its chain extended. A second search on the potential began from the lowest arrangements of the heads and their protons that it had found with ethyl tails.", "known_errors": "This kind of calculation missed our marks against measured monolayers, each of which was compared at its measured density, or else at the one with the lowest energy per molecule. For 33 layers the change of work function was off by 0.5 to 0.6 eV (69 to 87%, by the functional), mostly too negative, which is about as poor as guessing one value. Only 8 of those were measured from a clean face, and there rev-vdW-DF2 was off by 0.4 eV (56%). The tilts of 22 were off by 23° (109%), mostly too large. The thicknesses of 13 were off by 18%, and the densities of 18 by 19%, both mostly too small. The energies are unchecked. A second, harder search of 55 random layers found a packing over 0.1 eV lower for 3 of them, by up to 0.3 eV (16%). It moved their changes of work function, which depend strongly on the packing, by about 0.14 eV (12%) on average, and by up to 1.6 eV. Finer k-points moved 16 layers' energies by at most 0.02 eV (0.3% on average). The layer is a perfect crystal with at most three molecules in its cell, on a flat face. So small a cell can space the heads unevenly, which overstates a layer's crowding. A real layer has disordered chains, domains and pinholes, and may rebuild the face, as thiolates do on Cu, Ag and Au by binding adatoms. The search started from the stated form of the head, with acidic protons free to move, so another form may be lower. No barrier to forming the layer, or to its falling apart, was calculated. The energies leave out the entropy that a gas loses on binding, and any solvent, so they don't by themselves say which density forms. ", "face": {"name": "bare Cu₂O(111)", "made": "The slab was cut from the bulk crystal, with 4 trilayers, of which the lowest 2 are held. Its back is bare and relaxed. It keeps the lattice constants of r²SCAN+rVV10, and was relaxed again in each layer's own cell.", "reference": "In some cells the clean face takes another form, which in rev-vdW-DF2 lowers its energy by 0.13 eV per nm², and changes its work function by -0.13 eV. The energies and changes of work function all count from that form, whose gain per area and vacuum level are from runs in one such cell.", "caveat": "This is the stoichiometric face, whose singly bonded Cu have sunk sideways, 1.6 Å from their sites, and move easily. A face without them may be more stable, and wasn't tried."}, "molecule": {"formula": "C₁₂H₂₆O₃S", "smiles": "OS(=O)(=O)CCCCCCCCCCCC", "R": "dodecyl"}, "equation": "R–SO₃H → RSO₃* + H*", "notation": "* marks what is on the face, and a negative energy is downhill from the clean face and the gas. The H* is on one of the face's anions. A tilt is from the face's normal, and the thickness runs from the clean face's highest atom to each molecule's highest, both other than H, and is averaged over the cell's molecules. The change of work function is that of the vacuum level over the face, against that under the slab. It leaves out band bending.", "layers": [{"molecules_per_nm²": 4.84, "area_per_molecule_Å²": 20.7, "molecules_in_the_cell": 3, "k_points": "2×3", "energy_of_the_equation_per_molecule_eV": {"rev-vdW-DF2": -2.48, "r²SCAN+rVV10": -2.67, "optB88-vdW": -3.03, "BEEF-vdW": -1.97}, "energy_per_area_in_rev-vdW-DF2_eV_per_nm²": -12.0, "change_of_work_function_eV": {"rev-vdW-DF2": -0.34, "r²SCAN+rVV10": -0.33, "optB88-vdW": -0.34, "BEEF-vdW": -0.19}, "tilt_of_each_tail_degrees": [35, 33, 34], "thickness_Å": 15.8, "gauche_bonds_within_the_cell's_tails": 0, "each_molecule's_bonds_to_the_face_Å": ["O–Cu 1.89", "none", "O–Cu 1.87"], "packings_relaxed_with_the_potential": 476, "DFT's_other_packings_above_it_eV_per_molecule": [0.0, 0.07, 0.3], "notes_on_the_results": {"doubts": ["Not every molecule has a bond to the face, going by distances.", "Protons moved as it relaxed. In each cell the molecules have given 2 to the face, where by the equation they give 3. The values are of the relaxed structure.", "One of the face's Cu has moved by 1.2 Å under the layer, and the values include that change of the face."]}}, {"molecules_per_nm²": 3.23, "area_per_molecule_Å²": 31.0, "molecules_in_the_cell": 1, "k_points": "3×3", "energy_of_the_equation_per_molecule_eV": {"rev-vdW-DF2": -2.91, "r²SCAN+rVV10": -3.09, "optB88-vdW": -3.43, "BEEF-vdW": -2.7}, "energy_per_area_in_rev-vdW-DF2_eV_per_nm²": -9.4, "change_of_work_function_eV": {"rev-vdW-DF2": -0.87, "r²SCAN+rVV10": -0.87, "optB88-vdW": -0.87, "BEEF-vdW": -0.71}, "tilt_of_each_tail_degrees": [52], "thickness_Å": 11.9, "gauche_bonds_within_the_cell's_tails": 0, "each_molecule's_bonds_to_the_face_Å": ["O–Cu 1.86"], "packings_relaxed_with_the_potential": 236, "DFT's_other_packings_above_it_eV_per_molecule": [0.0, 0.13], "notes_on_the_results": {"doubts": ["One of the face's Cu has moved by 1.5 Å under the layer, and the values include that change of the face."]}}], "between_the_densities": {"molecules_per_nm²_with_the_lowest_energy_per_molecule": {"rev-vdW-DF2": 3.23, "r²SCAN+rVV10": 3.23, "optB88-vdW": 3.23, "BEEF-vdW": 3.23}, "one_density_is_within_0.05_eV_of_the_lowest_in_every_method": true, "energy_of_each_added_molecule_eV": {"from 3.23 to 4.84 per nm²": {"rev-vdW-DF2": -1.6, "r²SCAN+rVV10": -1.8, "optB88-vdW": -2.2, "BEEF-vdW": -0.5}}, "note": "An added molecule's energy is a small difference between two layers, which magnifies their errors several times."}, "structure_of_one_layer": {"molecules_per_nm²": 3.23, "cell_Å": [[2.991, -5.181, 0.0], [2.991, 5.181, 0.0], [0.0, 0.0, 48.0]], "atoms_Å": ["O 3.50 1.74 1.00 held", "Cu 0.98 -0.50 2.22 held", "Cu 2.12 2.66 1.72 held", "Cu 1.95 -2.58 1.63 held", "Cu 3.38 0.08 1.69 held", "O 3.50 -1.71 2.11 held", "O 2.84 -4.79 3.47 held", "Cu 3.04 -1.50 3.91 held", "Cu 4.33 1.22 4.16 held", "Cu 1.33 1.23 4.21 held", "Cu 2.77 3.87 4.25 held", "O 2.84 2.11 4.84 held", "O 2.76 -1.34 5.78", "Cu 2.80 2.08 6.67", "Cu 1.28 -0.48 6.54", "Cu 4.25 -0.49 6.53", "Cu 2.77 -3.05 6.56", "O 5.76 0.38 7.22", "O 2.76 2.11 8.51", "Cu 2.78 5.61 9.08", "Cu 4.22 -2.17 9.00", "Cu 4.30 3.03 8.97", "Cu 2.78 0.40 9.22", "O 2.76 -1.36 9.85", "O 2.87 -4.80 10.94", "S 2.07 -3.97 11.92", "O 0.65 -3.92 11.57", "O 2.69 -2.65 12.15", "C 2.26 -4.92 13.42", "C 3.71 -5.19 13.79", "C 3.80 -6.10 15.02", "C 5.24 -6.45 15.40", "C 5.33 -7.39 16.60", "C 6.76 -7.78 16.97", "C 6.85 -8.71 18.18", "C 8.27 -9.11 18.55", "C 8.35 -10.02 19.77", "C 9.78 -10.42 20.15", "C 9.85 -11.35 21.36", "C 11.29 -11.75 21.72", "H 1.72 -4.35 14.20", "H 1.70 -5.86 13.23", "H 4.23 -4.23 13.98", "H 4.22 -5.67 12.94", "H 3.25 -7.04 14.81", "H 3.29 -5.63 15.88", "H 5.74 -6.91 14.53", "H 5.80 -5.52 15.62", "H 4.75 -8.31 16.39", "H 4.85 -6.92 17.48", "H 7.36 -6.87 17.16", "H 7.25 -8.27 16.10", "H 6.25 -9.62 17.99", "H 6.37 -8.21 19.05", "H 8.75 -9.61 17.69", "H 8.88 -8.19 18.74", "H 7.75 -10.93 19.59", "H 7.88 -9.52 20.64", "H 10.26 -10.92 19.28", "H 10.38 -9.51 20.35", "H 9.38 -10.86 22.23", "H 9.25 -12.26 21.16", "H 11.90 -10.87 21.96", "H 11.32 -12.43 22.58", "H 11.78 -12.26 20.87", "H 2.74 -1.63 10.83"]}, "run_times": ["rev-vdW-DF2 relaxation of a molecule in VASP, with the learned potential PET-MAD-S choosing the steps, 3 runs (42 atoms): 428 to 532 s each on 32 vCPUs (AMD EPYC, Intel Xeon).", "single points of a molecule in VASP, in rev-vdW-DF2, optB88-vdW, BEEF-vdW (42 atoms): 502 s on 32 vCPUs (AMD EPYC).", "single points of a molecule in VASP, in r²SCAN+rVV10 (42 atoms): 347 s on 32 vCPUs (AMD EPYC).", "search over packings with the learned potential PET-MAD-S and D3, 7 runs (84 to 174 atoms): 1,038 to 3,312 s each on 32 vCPUs (AMD EPYC, Intel Xeon).", "rev-vdW-DF2 relaxation in VASP, with the learned potential PET-MAD-S choosing the steps, 7 runs (66 to 174 atoms): 477 to 3,801 s each on 32 vCPUs (AMD EPYC).", "rev-vdW-DF2 relaxation in VASP, with the learned potential PET-MAD-S choosing the steps, 4 runs (24 to 48 atoms): 1,365 to 5,487 s each on 16 vCPUs (AMD EPYC).", "single points in VASP, in rev-vdW-DF2, optB88-vdW, BEEF-vdW, 2 runs (66 to 174 atoms): 597 to 1,779 s each on 32 vCPUs (AMD EPYC).", "single points in VASP, in r²SCAN+rVV10, 4 runs (24 to 174 atoms): 212 to 1,531 s each on 32 vCPUs (AMD EPYC).", "single points in VASP, in rev-vdW-DF2, with spin, 2 runs (66 to 174 atoms): 344 to 2,639 s each on 32 vCPUs (AMD EPYC, Intel Xeon).", "single points in VASP, in rev-vdW-DF2, optB88-vdW, BEEF-vdW, 2 runs (24 to 48 atoms): 1,366 to 2,002 s each on 16 vCPUs (AMD EPYC, Intel Xeon).", "search over packings with the learned potential PET-MAD-S and D3, 7 runs (36 to 66 atoms): 178 to 512 s each on 16 vCPUs (AMD EPYC, Intel Xeon)."]}